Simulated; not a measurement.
{"formula": "Cs2CuH4F10", "space_group": "P2_1/c", "property": "Bader charges", "method": {"name": "r²SCAN, with Bader's analysis of the density", "program": "our DFT code", "known_error": "In our tests on over 100 crystals, our DFT code's and VASP's mean charges of an element differed by 0.01 e in the median, and by about 0.3 e at most, in perchlorates, where our DFT code's match a calculation with all the electrons."}, "notes": ["Sites are numbered by element in the order of the structure's list, and are given only where an element's atoms differ by 0.05 e or more.", "A Bader charge is not an oxidation state: in a salt it's usually smaller, and in an alloy it also counts how the atoms share the space.", "Our own script averages the atoms' charges, and gives any maximum of the density on a bond between two like atoms of a non-metal or metalloid to those atoms.", "The remaining notes are on the crystal's structure and ground state.", "r²SCAN can choose the wrong magnetic order, or give one to a crystal that really has none."], "caution": "The crystal's structure or ground state is in some doubt; see the notes after the results.", "values": {"mean_charges_e": {"Cs": 0.96, "Cu": 1.84, "H": 0.75, "F": -0.67}, "charges_of_unlike_sites_e": {"F1": -0.6, "F2": -0.65, "F3": -0.55, "F4": -0.78, "F5": -0.79}, "mean_basin_volumes_Å3": {"Cs": 34.5, "Cu": 6.3, "H": 1.0, "F": 16.3}}, "structure": {"cell": {"a": 7.68, "b": 6.835, "c": 10.399, "beta": 115.71}, "sites": [["Cs", "4e", 0.3577, 0.2231, 0.835], ["Cu", "2a", 0, 0, 0], ["H", "4e", 0.1775, 0.6099, 0.0052], ["H", "4e", 0.2274, 0.6996, 0.7643], ["F", "4e", 0.0114, 0.7492, 0.4428], ["F", "4e", 0.0475, 0.592, 0.6847], ["F", "4e", 0.2501, 0.0229, 0.0579], ["F", "4e", 0.2811, 0.5165, 0.0409], ["F", "4e", 0.3511, 0.7378, 0.3195]], "relaxed_in": "r²SCAN", "starting_structure": "a guess, made by putting other elements into another crystal's structure, and relaxing or resizing it with learned potentials"}, "ground_state": {"method": "r²SCAN", "program": "our DFT code", "energy_above_hull_meV_per_atom": 0, "magnetic_order": "ferromagnetic", "kind_of_order_is_decided_in_this_method": false}, "notes_on_the_results": {"notes": ["The remaining notes are on the crystal's structure and ground state.", "The magnetic order is undecided, since the lowest states are too close to rank with confidence.", "The gap depends on the order: in r²SCAN and on the same k-points, another state, with opposed spins and no net moment, has a gap that is 0.12 eV wider.", "Without a U, the gap in r²SCAN of a compound with moments on an open d shell can be several times too narrow."]}, "run_times": {"this_property": ["Our DFT code, r²SCAN single point with Bader charges (34 atoms, 80 k-points, spin-polarised): 74 s on 16 vCPUs (Intel Xeon)."]}}